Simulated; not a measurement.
{"material": "P6/mmm YCu₅(0001) on Pnnm RuP₂(010)", "family": "metals on semiconductors and insulators", "design": {"substrate": "RuP2", "film": "YCu5", "fit": 1}, "method": "One abrupt interface between two stoichiometric slabs in vacuum, at 0 K, with the film strained to the substrate. Indices are on the axes of each space group's standard setting. Each crystal was relaxed beforehand in r²SCAN+rVV10 in VASP. The learned potential PET-MAD ranked its faces and endings, and with D3 chose the arrangement, and but for magnetic metals and some other magnets set the film's thinning and inner displacements and each slab's far face, which DFT holds as they are. r²SCAN+rVV10 in our DFT code (PAW, 480 eV, dipole correction) relaxed up to 6 Å on each side of the interface, and the same atoms of each slab alone, for up to three pairs of endings. The values are those of the pair with the highest work of separation less the cost of its two cuts, which is the potential's less what the bare slabs gain in DFT. Band edges are those of the unstrained bulk crystals in HSE06, plus any spin–orbit shift from r²SCAN in VASP, lined up by the atoms' potentials in each slab's middle, and followed to the interface along any field there.", "check_against_measurements": {"summary": "The barriers were compared with published measurements on 249 pairs, whatever face was measured and with a pair's two barriers related by its measured gap, and were 0.45 eV off for electrons and 0.53 for holes (root mean square), with the largest misses on wide gaps. Their differences between two substrates under one metal beat predicting none, though for electrons only narrowly without the gaps of over 5 eV, but those between two metals on one substrate didn't: they were 0.44 eV off against 0.38, though 70% of those measured at 0.2 eV or more had the right sign. The works were compared with those of 62 pairs, mostly from liquid drops on ceramics or glass and then raised by 28% (the median by which the solid metals' calculated surface energies exceed their liquids' measured surface tensions), and were 0.76 J/m² too high on average, most of all on nitrides, SiC and diamond, and their differences were worse than predicting none (1.04 against 0.54 J/m²). The dipole is unchecked. Where two metals' barriers were calculated to differ by 0.65 eV or more, the measured difference was typically a third of that, so a ranking of metals is the calculation's, and may not hold in real contacts. The 25 electron barriers that were calculated at 0.6 eV or less, with 1.5 eV or more for holes, were 0.5 eV too low on average. About a fifth of the library was added after this comparison: most of its magnets, ordered alloys and semimetals, every crystal of over 24 atoms, and those with Pr, Nd or a noble gas. Eleven electron barriers with those metals, seven of them Cr's, were then 0.77 eV off, or 0.43 without Cr on BN, which was 2.2 eV too low. Three more were stopped unfinished.", "properties": {"electron barrier": {"bar": "missed, with an error in a change of substrate of 0.63 eV, against a bar of 0.40 and 1.31 for predicting no change", "least_change_taken_as_resolved": "0.65 eV"}, "hole barrier": {"bar": "missed, with an error in a change of substrate of 0.80 eV, against a bar of 0.40 and 1.71 for predicting no change", "least_change_taken_as_resolved": "0.8 eV"}}, "failed": {"a barrier's change between two metals on one substrate": "an error of 0.44 eV, against a bar of 0.40 and 0.38 for predicting no change", "work of separation": "an error in a change of 1.04 J/m², against a bar of 0.45 and 0.54 for predicting no change"}}, "known_limit": "Against measurements of liquid metals on crystals with a gap, this method's works of separation did worse than predicting no change. They are those of ideal, clean faces, and can be many times the measured ones, above all on diamond, SiC and nitrides.", "warnings": ["Nothing tests how far the two crystals would react in time, or whether this interface could be grown. Other faces, endings or oxygen contents can give very different values."], "caution": "Some of these results are doubtful; see the notes after them.", "substrate": {"formula": "RuP2", "space_group": "Pnnm", "lattice_lengths_A": [5.105, 5.891, 2.889], "face": "(010)", "cells_in_the_ending": 1, "outer_planes_before_relaxing": "P, Ru at 0.7 Å, P at 1.5 Å, P at 2.9 Å", "on_the_relaxed_bare_face": "each element's outermost atom lies at a depth of 0.0 Å for P and 0.9 Å for Ru", "hse06_gap_eV": 1.05, "r2scan_rvv10_gap_without_spin_orbit_coupling_eV": 0.61, "spin_orbit_coupling_included": true, "bare_ionisation_energy_eV": 6.23, "bare_electron_affinity_eV": 5.18}, "film": {"formula": "YCu5", "space_group": "P6/mmm", "lattice_lengths_A": [4.995, 4.995, 4.01], "face": "(0001)", "cells_in_the_ending": 1, "outer_planes_before_relaxing": "YCu₂, Cu₃ at 2.0 Å", "on_the_relaxed_bare_face": "each element's outermost atom lies at a depth of 0.0 Å for Cu and 0.1 Å for Y", "note": "The lattice lengths are the unstrained crystal's, and the bare levels the strained film's.", "bare_work_function_eV": 4.1}, "fit": "2 cells of YCu₅(0001) on 3 of RuP₂(010), with [11-20] along [100], in 44.2 Å² and 108 atoms; the film is strained by +2.2% and +0.2% in the plane and −0.7% along its normal", "values": {"electron_barrier_eV": -0.01, "hole_barrier_eV": 1.05, "work_of_separation_J_per_m2": 3.0, "shortest_distance_across_A": 2.29, "interface_dipole_eV": -1.07}, "standard_errors": {"electron_barrier_eV": 0.2, "hole_barrier_eV": 0.2, "interface_dipole_eV": 0.2}, "definitions": {"electron_barrier_eV": "The substrate's conduction edge less the Fermi level.", "hole_barrier_eV": "The Fermi level less the substrate's valence edge.", "work_of_separation_J_per_m2": "The energy to part the interface into two relaxed slabs, with the film still strained.", "shortest_distance_across_A": "The shortest distance between an atom of the substrate and one of the film.", "interface_dipole_eV": "How far joining raises the film's levels against the substrate's, from where a common vacuum level puts them.", "standard_errors": "Rough allowances for tied endings, a field in a slab, charge in r²SCAN's bands or a semimetal's gap on the k-mesh. They aren't statistical, and leave out the method's own error."}, "search": ["the learned potential PET-MAD, with D3's dispersion, relaxed 32 placings of 2 pairs of endings, and has a work of separation of 3.57 J/m² for this one", "RuP₂ ends, before relaxing and in one cell of its face, in P, Ru at 0.7 Å, P at 1.5 Å, P at 2.9 Å", "YCu₅ ends, before relaxing and in one cell of its face, in YCu₂, Cu₃ at 2.0 Å"], "other_endings": ["in the same DFT with YCu₅ ending in Cu₃, YCu₂ at 2.0 Å, which ranks 0.47 J/m² behind: electron barrier −0.01 eV, hole barrier 1.06 eV, dipole −0.57 eV and work of separation 2.55 J/m², with a bare work function of 4.60 eV for YCu₅ and Cu–P nearest across (its joined cell's furthest atom, of Y, moved 0.34 Å; less sure, for charge in r²SCAN's own bands and a negative barrier)"], "bonding": "shortest distance across 2.29 Å (Cu–P, the film's atom first); contacts within 1.17 times their covalent radii and 0.7 Å of both atoms' shortest: Cu–P 13.6 per nm² at 2.29–2.57 Å, Cu–Ru 13.6 per nm² at 2.75–2.91 Å, Y–P 9.0 per nm² at 2.77–3.17 Å, Y–Ru 6.8 per nm² at 3.16–3.22 Å", "structure": {"cell_A": [[0.0, 5.105, 0.0], [-8.667, 0.0, 0.0], [0.0, 0.0, 48.0]], "symbols": "P Ru P P Ru P P Ru P P Ru P P Ru P P Ru P P Ru P P Ru P P Ru P P Ru P P Ru P P Ru P P Ru P P Ru P P Ru P P Ru P P Ru P P Ru P P Ru P P Ru P P Ru P P Ru P P Ru P P Ru P Cu Cu Cu Y Cu Cu Cu Cu Cu Y Cu Cu Cu Cu Cu Y Cu Cu Cu Cu Cu Y Cu Cu Cu Cu Cu Y Cu Cu Cu Cu Cu Y Cu Cu", "substrate_atoms": 72, "positions_from_the_learned_potential_A": [[-5.78, 4.3, 7.25], [-4.34, 2.59, 8.05], [-5.78, 0.86, 8.7], [-4.33, 3.39, 10.14], [-5.78, 0.0, 10.91], [-4.33, 1.72, 11.63], [-5.78, 4.28, 13.1], [-4.33, 2.55, 13.84], [-5.78, 0.83, 14.59], [-4.33, 3.38, 16.04], [-5.78, 0.0, 16.79], [-4.33, 1.72, 17.53], [-5.78, 4.28, 18.99], [-4.33, 2.55, 19.73], [-5.78, 0.83, 20.48], [-4.33, 3.38, 21.93], [-5.78, 0.0, 22.68], [-4.33, 1.72, 23.42], [-5.78, 4.28, 24.88], [-4.34, 2.56, 25.61], [-5.78, 0.84, 26.36], [-4.34, 3.48, 27.75], [-5.78, 0.05, 28.52], [-4.34, 1.83, 29.17], [-2.89, 4.3, 7.25], [-1.45, 2.59, 8.05], [-2.89, 0.86, 8.7], [-1.44, 3.39, 10.14], [-2.89, 0.0, 10.91], [-1.44, 1.72, 11.63], [-2.89, 4.28, 13.1], [-1.44, 2.55, 13.84], [-2.89, 0.83, 14.59], [-1.44, 3.38, 16.04], [-2.89, 0.0, 16.79], [-1.44, 1.72, 17.53], [-2.89, 4.28, 18.99], [-1.44, 2.55, 19.73], [-2.89, 0.83, 20.48], [-1.44, 3.38, 21.93], [-2.89, 0.0, 22.68], [-1.44, 1.72, 23.42], [-2.89, 4.27, 24.88], [-1.45, 2.55, 25.63], [-2.89, 0.82, 26.36], [-1.44, 3.46, 27.82], [-2.92, 0.05, 28.52], [-1.45, 1.73, 29.2], [-0.0, 4.3, 7.25], [-7.22, 2.59, 8.05], [-8.67, 0.86, 8.7], [-7.22, 3.39, 10.14], [-8.67, 0.0, 10.91], [-7.22, 1.72, 11.63], [0.0, 4.28, 13.1], [-7.22, 2.55, 13.84], [0.0, 0.83, 14.59], [-7.22, 3.38, 16.04], [0.0, 0.0, 16.79], [-7.22, 1.72, 17.53], [0.0, 4.28, 18.99], [-7.22, 2.55, 19.73], [0.0, 0.83, 20.48], [-7.22, 3.38, 21.93], [0.0, 0.0, 22.68], [-7.22, 1.72, 23.42], [-0.0, 4.27, 24.88], [-7.22, 2.56, 25.61], [-0.0, 0.83, 26.36], [-7.22, 3.48, 27.75], [-8.63, 0.05, 28.52], [-7.21, 1.83, 29.17], [-7.94, 2.6, 40.73], [-5.77, 3.87, 40.75], [-7.94, 0.04, 40.73], [-1.44, 3.87, 38.88], [-7.2, 3.87, 38.81], [-0.01, 1.32, 38.81], [-7.94, 2.6, 36.84], [-5.77, 3.87, 36.84], [-7.94, 0.04, 36.84], [-1.44, 3.87, 34.93], [-7.2, 3.88, 34.84], [-8.66, 1.31, 34.85], [-7.99, 2.64, 32.89], [-5.78, 3.84, 32.85], [-7.98, 5.1, 32.87], [-1.44, 3.93, 31.0], [-7.13, 3.85, 30.66], [-8.62, 1.35, 30.91], [-3.61, 0.05, 40.73], [-1.44, 1.32, 40.75], [-3.61, 2.6, 40.73], [-5.77, 1.32, 38.88], [-2.87, 1.32, 38.81], [-4.34, 3.87, 38.81], [-3.6, 0.04, 36.84], [-1.44, 1.32, 36.84], [-3.6, 2.6, 36.84], [-5.77, 1.33, 35.08], [-2.88, 1.31, 34.85], [-4.35, 3.88, 34.84], [-3.57, 5.1, 32.87], [-1.44, 1.32, 32.88], [-3.57, 2.63, 32.89], [-5.78, 1.28, 31.49], [-2.94, 1.35, 30.91], [-4.42, 3.86, 30.66]], "relaxed_positions_A": [[-5.78, 4.3, 7.25], [-4.34, 2.59, 8.05], [-5.78, 0.86, 8.7], [-4.33, 3.39, 10.14], [-5.78, 0.0, 10.91], [-4.33, 1.72, 11.63], [-5.78, 4.28, 13.1], [-4.33, 2.55, 13.84], [-5.78, 0.83, 14.59], [-4.33, 3.38, 16.04], [-5.78, 0.0, 16.79], [-4.33, 1.72, 17.53], [-5.78, 4.28, 18.99], [-4.33, 2.55, 19.73], [-5.78, 0.83, 20.48], [-4.33, 3.38, 21.93], [-5.78, 0.0, 22.68], [-4.33, 1.72, 23.42], [-5.78, 4.26, 24.87], [-4.33, 2.55, 25.61], [-5.78, 0.83, 26.36], [-4.34, 3.45, 27.75], [-5.78, 0.03, 28.53], [-4.36, 1.81, 29.18], [-2.89, 4.3, 7.25], [-1.45, 2.59, 8.05], [-2.89, 0.86, 8.7], [-1.44, 3.39, 10.14], [-2.89, 0.0, 10.91], [-1.44, 1.72, 11.63], [-2.89, 4.28, 13.1], [-1.44, 2.55, 13.84], [-2.89, 0.83, 14.59], [-1.44, 3.38, 16.04], [-2.89, 0.0, 16.79], [-1.44, 1.72, 17.53], [-2.89, 4.28, 18.99], [-1.44, 2.55, 19.73], [-2.89, 0.83, 20.48], [-1.44, 3.38, 21.93], [-2.89, 0.0, 22.68], [-1.44, 1.72, 23.42], [-2.88, 4.26, 24.88], [-1.44, 2.54, 25.64], [-2.89, 0.82, 26.38], [-1.44, 3.43, 27.9], [-3.02, 0.03, 28.56], [-1.44, 1.69, 29.28], [-0.0, 4.3, 7.25], [-7.22, 2.59, 8.05], [-8.67, 0.86, 8.7], [-7.22, 3.39, 10.14], [-8.67, 0.0, 10.91], [-7.22, 1.72, 11.63], [0.0, 4.28, 13.1], [-7.22, 2.55, 13.84], [0.0, 0.83, 14.59], [-7.22, 3.38, 16.04], [0.0, 0.0, 16.79], [-7.22, 1.72, 17.53], [0.0, 4.28, 18.99], [-7.22, 2.55, 19.73], [0.0, 0.83, 20.48], [-7.22, 3.38, 21.93], [0.0, 0.0, 22.68], [-7.22, 1.72, 23.42], [-0.01, 4.26, 24.88], [-7.23, 2.55, 25.61], [0.0, 0.82, 26.38], [-7.22, 3.45, 27.75], [-8.54, 0.03, 28.56], [-7.2, 1.81, 29.18], [-7.95, 2.61, 40.83], [-5.78, 3.88, 40.85], [-7.95, 0.06, 40.83], [-1.44, 3.89, 38.98], [-7.21, 3.89, 38.91], [-0.01, 1.34, 38.91], [-7.94, 2.61, 36.95], [-5.78, 3.89, 36.94], [-7.94, 0.06, 36.95], [-1.44, 3.87, 35.04], [-7.22, 3.91, 34.93], [-8.66, 1.31, 34.93], [-7.99, 2.64, 32.97], [-5.78, 3.84, 32.95], [-7.99, 5.12, 32.93], [-1.44, 3.95, 31.03], [-7.11, 3.85, 30.74], [-8.58, 1.37, 30.96], [-3.61, 0.06, 40.83], [-1.45, 1.33, 40.85], [-3.61, 2.61, 40.83], [-5.78, 1.34, 38.98], [-2.87, 1.34, 38.91], [-4.35, 3.89, 38.91], [-3.61, 0.06, 36.95], [-1.44, 1.34, 36.94], [-3.61, 2.61, 36.95], [-5.78, 1.36, 35.12], [-2.89, 1.31, 34.93], [-4.34, 3.91, 34.93], [-3.56, 5.12, 32.93], [-1.44, 1.34, 32.94], [-3.57, 2.64, 32.97], [-5.78, 1.27, 31.5], [-2.98, 1.37, 30.96], [-4.44, 3.85, 30.74]], "largest_force_eV_per_A": 0.021}, "notes_on_the_results": {"warnings": ["The Fermi level has reached r²SCAN's own conduction band, whose carriers hold it back, so the barriers are less sure. The edges are read just behind the relaxed atoms.", "A negative barrier's size isn't reliable, since the edges were corrected after the charge had settled, and the k-mesh misses the band's extremum. It means that there is little or no barrier, and that the other is about the gap."]}, "run_times": ["structure search with the learned potential PET-MAD and D3 (108 atoms): 179 s on 16 vCPUs (AMD EPYC).", "r²SCAN+rVV10 potentials and edges of a bulk crystal in our DFT code (6 atoms): 6 s on 16 vCPUs (AMD EPYC).", "HSE06 band edges of a bulk crystal in our DFT code (6 atoms): 5 s on 16 vCPUs (AMD EPYC).", "r²SCAN+rVV10 relaxation of a slab in our DFT code, 5 runs (36 to 108 atoms): 58 to 690 s each on 16 vCPUs (Intel Xeon).", "r²SCAN+rVV10 single point of a slab in our DFT code, 5 runs (36 to 108 atoms): 58 to 564 s each on 16 vCPUs (AMD EPYC, Intel Xeon)."]}